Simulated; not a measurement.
{"material": "Pna2₁ CdP₂(010) on I4₁/amd TbVO₄(110)", "family": "junctions of semiconductors and insulators", "design": {"substrate": "TbVO4", "film": "CdP2", "fit": 1}, "method": "One abrupt interface between two stoichiometric slabs in vacuum, at 0 K, with the film strained to the substrate. Indices are on the axes of each space group's standard setting. Each crystal was relaxed beforehand in r²SCAN+rVV10 in VASP. The learned potential PET-MAD ranked its faces and endings, and with D3 chose the arrangement, and but for magnetic metals and some other magnets set the film's thinning and inner displacements and each slab's far face, which DFT holds as they are. r²SCAN+rVV10 in our DFT code (PAW, 480 eV, dipole correction) relaxed up to 6 Å on each side of the interface, and the same atoms of each slab alone, for up to three pairs of endings. The values are those of the pair with the highest work of separation less the cost of its two cuts, which is the potential's less what the bare slabs gain in DFT. Band edges are those of the unstrained bulk crystals in HSE06, plus any spin–orbit shift from r²SCAN in VASP, lined up by the atoms' potentials in each slab's middle, and followed to the interface along any field there.", "check_against_measurements": {"summary": "The valence offsets were compared with published measurements on 103 pairs, whatever face was measured, and the conduction offsets on 40, many of them derived from measured gaps. They were 0.91 and 0.93 eV off (root mean square). Half of the valence offsets were within 0.38 eV, but 19 missed by over 1 eV, and the worst by 3.9 eV. Sorted afterwards, those with a face that is said to be made neutral by a partly filled plane, or with a warning of a field, did no better than predicting no change, and those with a gap of over 6 eV were about 1.2 eV off. The work and the dipole are unchecked. About a fifth of the library was added after this comparison: most of its magnets, ordered alloys and semimetals, every crystal of over 24 atoms, and those with Pr, Nd or a noble gas.", "properties": {"valence offset": {"bar": "missed, with a mean error in a change of 0.92 eV, against a bar of 0.35 and 1.76 for predicting no change", "least_change_taken_as_resolved": "0.95 eV"}, "conduction offset": {"bar": "missed, with a mean error in a change of 0.70 eV, against a bar of 0.35 and 1.42 for predicting no change", "least_change_taken_as_resolved": "0.95 eV"}}}, "known_limit": "Where our DFT code holds a lanthanide's 4f shell in the core, it uses pslibrary's PAW files with an added f projector. That projector was set by agreement with VASP, so a repeat in VASP isn't wholly independent.", "warnings": ["The 4f electrons of Tb are held in the core, as for a trivalent atom, by pslibrary's PAW files with an added f projector that was set by agreement with VASP.", "Nothing tests how far the two crystals would react in time, or whether this interface could be grown. Other faces, endings or oxygen contents can give very different values."], "caution": "Some of these results are doubtful; see the notes after them.", "substrate": {"formula": "TbVO4", "space_group": "I4_1/amd", "lattice_lengths_A": [7.128, 7.128, 6.293], "face": "(110)", "cells_in_the_ending": 1, "outer_planes_before_relaxing": "O₂, TbV at 0.9 Å, O₂ at 1.9 Å, O₂ at 2.5 Å", "on_the_relaxed_bare_face": "each element's outermost atom lies at a depth of 0.0 Å for O, 0.9 Å for V and 1.1 Å for Tb", "hse06_gap_eV": 4.46, "r2scan_rvv10_gap_without_spin_orbit_coupling_eV": 3.3, "spin_orbit_coupling_included": true, "bare_ionisation_energy_eV": 8.8, "bare_electron_affinity_eV": 4.34}, "film": {"formula": "CdP2", "space_group": "Pna2_1", "lattice_lengths_A": [9.919, 5.402, 5.17], "face": "(010)", "cells_in_the_ending": 1, "outer_planes_before_relaxing": "Cd, P at 0.9 Å, P at 1.8 Å, CdP at 2.6 Å (the cut goes through a plane of P₂, and leaves it partly filled, with P)", "on_the_relaxed_bare_face": "each element's outermost atom lies at a depth of 0.0 Å for Cd and 0.4 Å for P", "note": "The lattice lengths are the unstrained crystal's, and the bare levels the strained film's.", "hse06_gap_eV": 2.12, "r2scan_rvv10_gap_without_spin_orbit_coupling_eV": 1.6, "spin_orbit_coupling_included": true, "bare_ionisation_energy_eV": 4.33, "bare_electron_affinity_eV": 2.21}, "fit": "2 cells of CdP₂(010) on 3 of TbVO₄(110), with [001] along [1-10], in 95.1 Å² and 228 atoms; the film is strained by −2.5% and −4.8% in the plane and +4.0% along its normal", "values": {"valence_offset_eV": 3.7, "conduction_offset_eV": 1.36, "work_of_separation_J_per_m2": 0.38, "shortest_distance_across_A": 2.23, "interface_dipole_eV": -0.77, "alignment": "staggered (type II), with the lower conduction edge in TbVO₄ and the higher valence edge in CdP₂"}, "standard_errors": {"valence_offset_eV": 0.2, "conduction_offset_eV": 0.2, "interface_dipole_eV": 0.2}, "definitions": {"valence_offset_eV": "The film's valence edge less the substrate's.", "conduction_offset_eV": "The film's conduction edge less the substrate's.", "work_of_separation_J_per_m2": "The energy to part the interface into two relaxed slabs, with the film still strained.", "shortest_distance_across_A": "The shortest distance between an atom of the substrate and one of the film.", "interface_dipole_eV": "How far joining raises the film's levels against the substrate's, from where a common vacuum level puts them.", "standard_errors": "Rough allowances for tied endings, a field in a slab, charge in r²SCAN's bands or a semimetal's gap on the k-mesh. They aren't statistical, and leave out the method's own error."}, "search": ["the learned potential PET-MAD, with D3's dispersion, relaxed 32 placings, and has a work of separation of 0.58 J/m² for this one", "TbVO₄ ends, before relaxing and in one cell of its face, in O₂, TbV at 0.9 Å, O₂ at 1.9 Å, O₂ at 2.5 Å", "CdP₂ ends, before relaxing and in one cell of its face, in Cd, P at 0.9 Å, P at 1.8 Å, CdP at 2.6 Å (the cut goes through a plane of P₂, and leaves it partly filled, with P)", "the potential has no spin, and was given Y in place of Tb"], "other_endings": [], "bonding": "shortest distance across 2.23 Å (Cd–O, the film's atom first); contacts within 1.17 times their covalent radii and 0.7 Å of both atoms' shortest: Cd–O 3.2 per nm² at 2.23–2.29 Å, P–Tb 2.1 per nm² at 3.27–3.29 Å", "structure": {"cell_A": [[-8.55, 5.338, 0.0], [-0.724, -10.676, 0.0], [0.0, 0.0, 56.0]], "symbols": "O O Tb V O O O O Tb V O O O O Tb V O O O O Tb V O O O O Tb V O O O O Tb V O O O O Tb V O O O O Tb V O O O O Tb V O O O O Tb V O O O O Tb V O O O O Tb V O O O O Tb V O O O O Tb V O O O O Tb V O O O O Tb V O O O O Tb V O O O O Tb V O O O O Tb V O O O O Tb V O O O O Tb V O O O O Tb V O O O O Tb V O O O O Tb V O O Cd P P P Cd P P Cd P P Cd P P Cd P P Cd P P Cd P P Cd P P Cd P P Cd P P Cd P P Cd P P Cd P P P Cd Cd P P P Cd P P Cd P P Cd P P Cd P P Cd P P Cd P P Cd P P Cd P P Cd P P Cd P P Cd P P Cd P P P Cd", "substrate_atoms": 144, "positions_from_the_learned_potential_A": [[-7.26, 1.22, 7.31], [-4.61, -1.22, 7.3], [-0.36, -5.34, 8.4], [-4.64, -2.67, 8.17], [-8.68, 2.3, 9.12], [-3.21, -2.3, 9.13], [-1.95, -4.92, 9.89], [-1.39, -0.42, 9.89], [-1.67, -2.67, 10.75], [-3.33, -5.34, 10.8], [-3.53, -3.93, 11.72], [-8.35, 3.92, 11.72], [-2.77, -1.42, 12.36], [-0.56, -3.92, 12.36], [-4.64, -2.67, 13.29], [-0.36, -5.34, 13.29], [-4.34, -0.44, 14.22], [-7.54, 0.44, 14.22], [-0.3, -2.23, 14.88], [-3.03, -3.1, 14.88], [-3.33, -5.34, 15.81], [-1.67, -2.67, 15.81], [-1.88, -1.25, 16.74], [-1.46, -4.09, 16.74], [-7.04, 1.25, 17.4], [-4.85, -1.25, 17.4], [-0.36, -5.34, 18.33], [-4.64, -2.67, 18.33], [-8.61, 2.23, 19.26], [-3.27, -2.23, 19.26], [-1.97, -4.9, 19.92], [-1.37, -0.44, 19.92], [-1.67, -2.67, 20.85], [-3.33, -5.34, 20.85], [-3.53, -3.93, 21.82], [-8.33, 3.92, 21.8], [-2.77, -1.42, 22.49], [-0.57, -3.92, 22.46], [-4.66, -2.68, 23.37], [-0.37, -5.33, 23.37], [-4.4, -0.45, 24.27], [-7.52, 0.48, 24.28], [-0.37, -2.08, 24.76], [-3.16, -3.03, 25.13], [-3.31, -5.42, 25.81], [-1.64, -2.58, 25.79], [-1.64, -1.17, 26.85], [-1.22, -4.04, 26.48], [-2.04, -9.46, 7.31], [-7.22, 4.12, 7.3], [-2.97, 0.0, 8.4], [-7.25, 2.67, 8.17], [-3.46, -8.38, 9.12], [-5.82, 3.04, 9.13], [-4.56, 0.42, 9.89], [-4.72, -5.76, 9.89], [-5.0, -8.01, 10.75], [-5.94, 0.0, 10.8], [-6.14, 1.41, 11.72], [-3.13, -6.75, 11.72], [-6.1, -6.76, 12.36], [-3.17, 1.42, 12.36], [-7.25, 2.67, 13.29], [-2.97, -0.0, 13.29], [-7.67, -5.77, 14.22], [-1.6, 0.44, 14.22], [-3.63, -7.57, 14.88], [-5.64, 2.23, 14.88], [-5.94, -0.0, 15.81], [-4.28, 2.67, 15.81], [-5.21, -6.59, 16.74], [-4.07, 1.25, 16.74], [-1.82, -9.43, 17.4], [-7.46, 4.09, 17.4], [-2.97, -0.0, 18.33], [-7.25, 2.67, 18.33], [-3.4, -8.44, 19.26], [-5.88, 3.1, 19.26], [-4.57, 0.44, 19.92], [-4.7, -5.77, 19.92], [-4.28, 2.67, 20.85], [-5.94, -0.0, 20.85], [-6.13, 1.42, 21.79], [-3.15, -6.76, 21.79], [-6.06, -6.77, 22.49], [-3.2, 1.41, 22.43], [-7.19, 2.66, 23.35], [-3.01, 0.01, 23.36], [-7.59, -5.82, 24.37], [-1.67, 0.48, 24.31], [-3.54, -7.67, 25.1], [-5.65, 2.22, 25.13], [-5.95, -0.06, 25.75], [-4.21, 2.56, 26.06], [-4.98, -6.69, 26.94], [-4.17, 1.04, 26.93], [-4.65, -4.12, 7.31], [-2.0, -6.56, 7.3], [-6.31, -5.34, 8.4], [-2.03, -8.01, 8.17], [-6.07, -3.04, 9.12], [-0.6, -7.64, 9.13], [-7.89, -4.92, 9.89], [-7.33, -0.42, 9.89], [-7.61, -2.67, 10.75], [-0.72, -10.68, 10.8], [-0.92, -9.26, 11.72], [-5.74, -1.41, 11.72], [-8.71, -1.42, 12.36], [-6.5, -3.92, 12.36], [-2.03, -8.01, 13.29], [-6.3, -5.34, 13.29], [-1.73, -5.77, 14.22], [-4.94, -4.9, 14.22], [-6.24, -2.23, 14.88], [-8.98, -3.1, 14.88], [-9.27, -5.34, 15.81], [-7.61, -2.67, 15.81], [-7.82, -1.25, 16.74], [-7.4, -4.09, 16.74], [-4.43, -4.09, 17.4], [-2.24, -6.59, 17.4], [-6.3, -5.34, 18.33], [-2.03, -8.01, 18.33], [-6.0, -3.1, 19.26], [-0.66, -7.57, 19.26], [-7.91, -4.9, 19.92], [-7.31, -0.44, 19.92], [-7.61, -2.67, 20.85], [-9.27, -5.34, 20.85], [-0.92, -9.26, 21.8], [-5.75, -1.42, 21.81], [-8.71, -1.38, 22.44], [-6.49, -3.94, 22.52], [-2.06, -7.99, 23.32], [-6.24, -5.36, 23.42], [-1.77, -5.78, 24.28], [-4.86, -4.94, 24.34], [-6.18, -2.32, 25.16], [-8.95, -3.11, 24.83], [-9.27, -5.25, 25.64], [-7.71, -2.64, 25.94], [-8.0, -1.07, 26.57], [-7.85, -4.01, 26.93], [-7.33, -2.27, 48.7], [-8.06, 0.03, 48.15], [-5.67, -3.31, 47.15], [-6.48, 0.16, 46.66], [-6.33, -5.37, 45.9], [-6.05, -1.77, 45.65], [-8.01, 4.71, 45.37], [-7.89, 1.11, 44.74], [-4.87, -6.71, 44.37], [-7.55, 3.38, 43.72], [-7.31, -2.57, 43.52], [-6.3, -7.04, 42.79], [-8.06, -0.34, 42.52], [-0.55, -1.27, 41.85], [-5.75, -3.28, 41.63], [-6.67, 0.01, 40.92], [-6.19, -5.54, 40.69], [-6.02, -1.87, 40.03], [-7.8, 4.8, 39.7], [-7.96, 1.13, 39.05], [-4.89, -6.66, 38.81], [-7.53, 3.39, 38.11], [-7.32, -2.6, 37.89], [-6.28, -7.02, 37.21], [-8.06, -0.34, 36.9], [-0.55, -1.27, 36.23], [-5.75, -3.28, 36.01], [-6.67, 0.01, 35.3], [-6.19, -5.54, 35.07], [-6.12, -1.92, 34.4], [-7.81, 4.85, 34.13], [-7.95, 1.09, 33.4], [-4.9, -6.65, 33.24], [-7.44, 3.4, 32.59], [-7.26, -2.74, 32.05], [-6.29, -6.69, 31.59], [-8.1, -0.41, 31.31], [-0.8, -1.5, 31.04], [-5.7, -3.39, 30.14], [-6.7, 0.14, 29.7], [-5.86, -1.7, 28.77], [-8.6, 0.38, 28.12], [-3.06, -4.94, 48.7], [-3.79, -2.64, 48.15], [-1.4, -5.98, 47.15], [-2.2, -2.5, 46.66], [-2.06, -8.04, 45.9], [-1.77, -4.44, 45.65], [-3.73, 2.04, 45.37], [-3.61, -1.56, 44.74], [-9.14, -4.04, 44.37], [-3.27, 0.71, 43.72], [-3.03, -5.24, 43.52], [-2.02, -9.71, 42.79], [-3.78, -3.01, 42.52], [-4.82, 1.4, 41.85], [-1.48, -5.95, 41.63], [-2.39, -2.66, 40.92], [-1.91, -8.21, 40.69], [-1.75, -4.54, 40.03], [-3.53, 2.13, 39.7], [-3.69, -1.54, 39.05], [-9.17, -3.99, 38.81], [-3.25, 0.72, 38.11], [-3.05, -5.27, 37.89], [-2.0, -9.69, 37.21], [-3.78, -3.01, 36.9], [-4.82, 1.4, 36.23], [-1.48, -5.95, 36.01], [-2.39, -2.66, 35.3], [-1.91, -8.21, 35.07], [-1.73, -4.53, 34.43], [-3.54, 2.11, 34.09], [-3.78, -1.58, 33.41], [-0.65, -9.33, 33.11], [-3.29, 0.7, 32.48], [-3.04, -5.29, 32.35], [-2.05, -9.69, 31.49], [-3.86, -3.08, 31.31], [-5.08, 1.6, 30.91], [-1.55, -6.37, 30.59], [-2.36, -2.93, 29.74], [-2.32, -5.05, 29.06], [-3.47, -1.09, 28.19]], "relaxed_positions_A": [[-7.26, 1.22, 7.31], [-4.61, -1.22, 7.3], [-0.36, -5.34, 8.4], [-4.64, -2.67, 8.17], [-8.68, 2.3, 9.12], [-3.21, -2.3, 9.13], [-1.95, -4.92, 9.89], [-1.39, -0.42, 9.89], [-1.67, -2.67, 10.75], [-3.33, -5.34, 10.8], [-3.53, -3.93, 11.72], [-8.35, 3.92, 11.72], [-2.77, -1.42, 12.36], [-0.56, -3.92, 12.36], [-4.64, -2.67, 13.29], [-0.36, -5.34, 13.29], [-4.34, -0.44, 14.22], [-7.54, 0.44, 14.22], [-0.3, -2.23, 14.88], [-3.03, -3.1, 14.88], [-3.33, -5.34, 15.81], [-1.67, -2.67, 15.81], [-1.88, -1.25, 16.74], [-1.46, -4.09, 16.74], [-7.04, 1.25, 17.4], [-4.85, -1.25, 17.4], [-0.36, -5.34, 18.33], [-4.64, -2.67, 18.33], [-8.61, 2.23, 19.26], [-3.27, -2.23, 19.26], [-1.97, -4.9, 19.92], [-1.37, -0.44, 19.92], [-1.67, -2.67, 20.85], [-3.33, -5.34, 20.85], [-3.54, -3.93, 21.8], [-8.33, 3.92, 21.78], [-2.77, -1.42, 22.48], [-0.57, -3.93, 22.45], [-4.67, -2.67, 23.41], [-0.36, -5.33, 23.39], [-4.4, -0.44, 24.28], [-7.51, 0.47, 24.28], [-0.38, -2.07, 24.73], [-3.19, -3.02, 25.13], [-3.3, -5.4, 25.88], [-1.65, -2.56, 25.77], [-1.63, -1.18, 26.84], [-1.24, -4.03, 26.45], [-2.04, -9.46, 7.31], [-7.22, 4.12, 7.3], [-2.97, 0.0, 8.4], [-7.25, 2.67, 8.17], [-3.46, -8.38, 9.12], [-5.82, 3.04, 9.13], [-4.56, 0.42, 9.89], [-4.72, -5.76, 9.89], [-5.0, -8.01, 10.75], [-5.94, 0.0, 10.8], [-6.14, 1.41, 11.72], [-3.13, -6.75, 11.72], [-6.1, -6.76, 12.36], [-3.17, 1.42, 12.36], [-7.25, 2.67, 13.29], [-2.97, 0.0, 13.29], [-7.67, -5.77, 14.22], [-1.6, 0.44, 14.22], [-3.63, -7.57, 14.88], [-5.64, 2.23, 14.88], [-5.94, 0.0, 15.81], [-4.28, 2.67, 15.81], [-5.21, -6.59, 16.74], [-4.07, 1.25, 16.74], [-1.82, -9.43, 17.4], [-7.46, 4.09, 17.4], [-2.97, 0.0, 18.33], [-7.25, 2.67, 18.33], [-3.4, -8.44, 19.26], [-5.88, 3.1, 19.26], [-4.57, 0.44, 19.92], [-4.7, -5.77, 19.92], [-4.28, 2.67, 20.85], [-5.94, 0.0, 20.85], [-6.14, 1.42, 21.77], [-3.14, -6.76, 21.77], [-6.06, -6.76, 22.47], [-3.21, 1.41, 22.43], [-7.19, 2.66, 23.38], [-3.01, 0.01, 23.36], [-7.6, -5.81, 24.36], [-1.67, 0.48, 24.3], [-3.53, -7.64, 25.1], [-5.67, 2.24, 25.11], [-5.94, -0.04, 25.83], [-4.23, 2.6, 26.05], [-5.0, -6.65, 26.92], [-4.18, 1.11, 26.92], [-4.65, -4.12, 7.31], [-2.0, -6.56, 7.3], [-6.31, -5.34, 8.4], [-2.03, -8.01, 8.17], [-6.07, -3.04, 9.12], [-0.6, -7.64, 9.13], [-7.89, -4.92, 9.89], [-7.33, -0.42, 9.89], [-7.61, -2.67, 10.75], [-0.72, -10.68, 10.8], [-0.92, -9.26, 11.72], [-5.74, -1.41, 11.72], [-8.71, -1.42, 12.36], [-6.5, -3.92, 12.36], [-2.03, -8.01, 13.29], [-6.3, -5.34, 13.29], [-1.73, -5.77, 14.22], [-4.94, -4.9, 14.22], [-6.24, -2.23, 14.88], [-8.98, -3.1, 14.88], [-9.27, -5.34, 15.81], [-7.61, -2.67, 15.81], [-7.82, -1.25, 16.74], [-7.4, -4.09, 16.74], [-4.43, -4.09, 17.4], [-2.24, -6.59, 17.4], [-6.3, -5.34, 18.33], [-2.03, -8.01, 18.33], [-6.0, -3.1, 19.26], [-0.66, -7.57, 19.26], [-7.91, -4.9, 19.92], [-7.31, -0.44, 19.92], [-7.61, -2.67, 20.85], [-9.27, -5.34, 20.85], [-0.93, -9.26, 21.79], [-5.74, -1.42, 21.79], [-8.7, -1.39, 22.44], [-6.49, -3.94, 22.5], [-2.06, -7.99, 23.36], [-6.25, -5.36, 23.41], [-1.76, -5.78, 24.29], [-4.86, -4.94, 24.33], [-6.18, -2.3, 25.13], [-8.93, -3.13, 24.83], [-9.27, -5.26, 25.7], [-7.69, -2.64, 25.94], [-8.03, -1.08, 26.54], [-7.84, -4.0, 26.93], [-7.34, -2.29, 48.68], [-8.08, 0.01, 48.13], [-5.68, -3.32, 47.13], [-6.49, 0.15, 46.63], [-6.35, -5.39, 45.88], [-6.06, -1.79, 45.62], [-8.02, 4.69, 45.35], [-7.9, 1.1, 44.72], [-4.88, -6.72, 44.34], [-7.56, 3.36, 43.7], [-7.32, -2.58, 43.49], [-6.31, -7.05, 42.77], [-8.07, -0.36, 42.5], [-0.56, -1.28, 41.82], [-5.77, -3.3, 41.61], [-6.68, -0.0, 40.9], [-6.2, -5.56, 40.67], [-6.04, -1.88, 40.01], [-7.82, 4.79, 39.68], [-7.97, 1.12, 39.03], [-4.9, -6.67, 38.79], [-7.54, 3.38, 38.09], [-7.33, -2.61, 37.86], [-6.29, -7.04, 37.19], [-8.07, -0.36, 36.88], [-0.56, -1.28, 36.21], [-5.77, -3.3, 35.99], [-6.68, -0.0, 35.28], [-6.2, -5.56, 35.05], [-6.14, -1.93, 34.37], [-7.83, 4.84, 34.1], [-7.97, 1.09, 33.4], [-4.89, -6.67, 33.23], [-7.41, 3.39, 32.55], [-7.27, -2.75, 32.0], [-6.26, -6.67, 31.55], [-8.1, -0.41, 31.25], [-0.8, -1.49, 31.06], [-5.71, -3.4, 30.05], [-6.68, 0.14, 29.66], [-5.84, -1.68, 28.69], [-8.58, 0.44, 28.11], [-3.07, -4.96, 48.68], [-3.8, -2.66, 48.13], [-1.41, -5.99, 47.13], [-2.22, -2.52, 46.63], [-2.07, -8.06, 45.88], [-1.79, -4.46, 45.62], [-3.75, 2.02, 45.35], [-3.63, -1.57, 44.72], [-9.16, -4.05, 44.34], [-3.28, 0.69, 43.7], [-3.05, -5.25, 43.49], [-2.04, -9.72, 42.77], [-3.79, -3.03, 42.5], [-4.84, 1.39, 41.82], [-1.49, -5.97, 41.61], [-2.41, -2.67, 40.9], [-1.93, -8.22, 40.67], [-1.76, -4.55, 40.01], [-3.54, 2.12, 39.68], [-3.7, -1.55, 39.03], [-9.18, -4.0, 38.79], [-3.27, 0.71, 38.09], [-3.06, -5.28, 37.86], [-2.02, -9.7, 37.19], [-3.79, -3.03, 36.88], [-4.84, 1.39, 36.21], [-1.49, -5.97, 35.99], [-2.41, -2.67, 35.28], [-1.93, -8.22, 35.05], [-1.75, -4.54, 34.4], [-3.55, 2.07, 34.06], [-3.8, -1.61, 33.41], [-0.66, -9.33, 33.09], [-3.3, 0.67, 32.44], [-3.02, -5.34, 32.31], [-2.06, -9.69, 31.45], [-3.88, -3.12, 31.28], [-5.08, 1.62, 30.91], [-1.56, -6.45, 30.53], [-2.33, -3.01, 29.78], [-2.33, -5.11, 29.0], [-3.39, -1.18, 28.3]], "largest_force_eV_per_A": 0.032}, "notes_on_the_results": {"warnings": ["CdP₂'s bare levels, and so the dipole, are those of its partly filled plane, and may be far from a real surface's. So may the line-up, where the crystals hardly bond.", "In r²SCAN's narrower gaps the two crystals' bands overlap, so charge that passes between them may make the offsets too small."]}, "run_times": ["structure search with the learned potential PET-MAD and D3 (228 atoms): 673 s on 16 vCPUs (AMD EPYC).", "r²SCAN+rVV10 potentials and edges of a bulk crystal in our DFT code, 2 runs (12 atoms): 7 to 8 s each on 16 vCPUs (AMD EPYC).", "HSE06 band edges of a bulk crystal in our DFT code (12 atoms): 52 s on 16 vCPUs (AMD EPYC).", "HSE06 band edges of a bulk crystal in our DFT code (12 atoms): 13 s on 16 vCPUs (AMD EPYC).", "r²SCAN+rVV10 relaxation of a slab in our DFT code, 3 runs (84 to 228 atoms): 48 to 788 s each on 16 vCPUs (AMD EPYC, Intel Xeon).", "r²SCAN+rVV10 single point of a slab in our DFT code, 3 runs (84 to 228 atoms): 59 to 801 s each on 16 vCPUs (Intel Xeon)."]}